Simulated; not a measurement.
{"property": "how strain changes a point defect's energies", "host": "bixbyite In2O3", "formula": "In2O3", "defect": "Si on a site of In paired with a vacancy of In", "symbol": "Si_In–v_In", "method": "Plane-wave PAW DFT, in a supercell of 160 sites with one k-point away from Γ, Gaussian smearing of 0.01 eV and no symmetry, at 0 K and without vibrations, dispersion or spin–orbit coupling. Each charge starts from its own lowest site, structure and spin, which a search of many sites, rebonded shapes and random moves had found in r²SCAN and HSE06, without strain and with an older build. HSE06 relaxed the atoms to 0.005 eV/Å without strain, and to 0.01 at each strain of the series. DD-r²SCAN and r²SCAN each moved the atoms again, without strain. Each method has its own lattice and elastic constants, and its cutoff's middle is 510 eV in HSE06, 570 eV in DD-r²SCAN and 570 eV in r²SCAN. DD-r²SCAN is a dielectric-dependent global hybrid on r²SCAN, whose 23.2% of exact exchange is the inverse of r²SCAN's optical permittivity. Each relaxed cell was searched for lower electronic states. A strained one starts from the unstrained structure and magnetic order, so another form may come lower under strain. Dipoles come from the stress less the perfect supercell's, averaged over the defect's own symmetry. Charged formation energies have Kumagai and Oba's correction, with r²SCAN's static permittivity and its slope in the strain. Their dipoles take the band edge's own slope, in place of the program's estimated offset.", "known_error": "Against measurements, and as a share of their mean size, HSE06 missed the volumes of 12 dopants in Si, Ge, GaAs and diamond by 20% on average, the pressure shifts of 16 levels in Si, Ge, GaAs and InP by 19%, and the traceless dipoles of 6 defects in Si and diamond by 26%, with every clear sign right. Most of those levels' shifts are largely the band's own. No other host was checked, and so no oxide or nitride.", "definitions": "Strain and stress are positive in tension. The conventional cell's a lies along x and its b in the plane of x and y, and tensors are listed as xx, yy, zz, yz, xz and xy. The elastic dipole is minus the formation energy's slope in the strain, with the atoms' chemical potentials fixed. The relaxation volume is that energy's slope in the pressure, where 1 Å³ is 6.24 meV/GPa. It's the crystal's change of volume at a fixed number of sites. An atom's listed neighbours are only its nearest, and may leave out bonds that are over about a tenth longer. So these volumes and the series leave out the new site that a vacancy's atom may take elsewhere, which its formation volume and enthalpy would include. A charged defect's values depend on where its electrons go, and have the Fermi level tied to the valence band's top unless they name the conduction band. Where a strain splits either edge, dipoles and slopes take its mean, while the series takes the highest valence state and the lowest conduction one. Under biaxial strain the crystal is a film on the named plane with a free face, and under uniaxial stress a bar along the named direction with free sides, both by linear elasticity. Slopes are for the printed orientation under each equivalent plane or direction. The series takes at each sign the one that lowers the energy most, as if the defect could turn. The values hold only for the printed form and its copies under the host's symmetry. Any form on an unlike site or along an unlike bond wasn't strained, though it can lie close in energy and have slopes of the other sign.", "notes": ["By the search it can also take the charge +1, +2 and +3, at which it wasn't strained."], "host_crystal": {"space_group": "Ia-3", "a_b_c_Å": {"HSE06": [10.139, 10.139, 10.139], "DD-r²SCAN": [10.079, 10.079, 10.079], "r²SCAN": [10.157, 10.157, 10.157]}, "volume_per_atom_Å3": {"HSE06": 13.03, "DD-r²SCAN": 12.8, "r²SCAN": 13.1}, "bulk_modulus_GPa": {"HSE06": 171, "DD-r²SCAN": 186, "r²SCAN": 169}, "elastic_constants_in_HSE06_GPa": {"C11": 260, "C12": 127, "C44": 67}, "band_gap_eV": {"HSE06": 2.64, "DD-r²SCAN": 3.67, "r²SCAN": 1.67}, "gap_under_pressure_meV_per_GPa": {"HSE06": 37.1, "DD-r²SCAN": 35.6, "r²SCAN": 33.7}, "dipole_to_add_per_unit_charge_for_the_conduction_band_in_HSE06_eV": [6.3, 6.3, 6.3, 0.0, 0.0, 0.0]}, "states": [{"charge": -2, "net_spin_μB": 0, "structure_in_HSE06": {"point_group_within_0.1_Å": "1", "in_words": "One Si has 4 O at 1.62 to 1.68 Å, and lies 0.55 Å from a site of In, which in the perfect crystal has 6 neighbours at a mean 2.19 Å. A site of In, which in the perfect crystal has 6 neighbours at a mean 2.18 Å, is empty, with 4 O at 2.35 to 2.50 Å and 2 O at 2.73 to 2.74 Å from its middle. The host's other largest moves are O by 0.79 Å, O by 0.70 Å, O by 0.55 Å and O by 0.47 Å.", "nearest_atoms_Å": ["Si 0.00 -1.29 -1.08", "O -1.30 -0.69 -0.31", "O -0.55 -2.10 -2.44", "O 0.74 -2.57 -0.29", "O 1.28 -0.26 -0.76", "O 1.09 -0.15 2.57", "O -1.12 2.71 -0.46", "O 1.44 2.88 2.25", "O -1.60 2.47 2.59", "O 1.50 0.08 -3.41"]}, "Bader_charges_and_volumes_in_HSE06": "Si +3.27 e and 3.2 Å³; the perfect host's In +1.97 e and 12.1 Å³; the perfect host's O -1.32 e and 13.6 Å³", "elastic_dipole_eV": {"HSE06": [-2.8, 3.7, 4.9, -7.4, -6.3, -1.5], "DD-r²SCAN": [-3.6, 3.1, 4.6, -7.7, -6.9, -1.6], "r²SCAN": [-4.6, 1.7, 3.2, -7.3, -6.4, -1.5]}, "relaxation_volume_Å3": {"HSE06": 1.8, "DD-r²SCAN": 1.2, "r²SCAN": 0.1}, "relaxation_volume_with_the_Fermi_level_at_the_conduction_band_Å3": {"HSE06": -10.1, "DD-r²SCAN": -10.2, "r²SCAN": -10.7}, "slopes_of_the_formation_energy": {"meV_per_%_of_biaxial_strain": {"(0 0 1)": {"HSE06": 39, "DD-r²SCAN": 51, "r²SCAN": 61}, "(0 1 0)": {"HSE06": 15, "DD-r²SCAN": 21, "r²SCAN": 31}, "(1 0 0)": {"HSE06": -113, "DD-r²SCAN": -113, "r²SCAN": -95}}, "meV_per_%_of_strain_under_uniaxial_stress": {"[1 1 0]": {"HSE06": 32, "DD-r²SCAN": 38, "r²SCAN": 40}, "[1 -1 0]": {"HSE06": -6, "DD-r²SCAN": -3, "r²SCAN": 2}, "[1 0 -1]": {"HSE06": -79, "DD-r²SCAN": -83, "r²SCAN": -74}, "[1 0 1]": {"HSE06": 89, "DD-r²SCAN": 98, "r²SCAN": 95}, "[0 1 -1]": {"HSE06": -136, "DD-r²SCAN": -140, "r²SCAN": -128}, "[0 1 1]": {"HSE06": 60, "DD-r²SCAN": 62, "r²SCAN": 63}}}}], "agreement_of_the_methods": "Each of the defect's volumes and slopes has 3 methods. Of the 10 that aren't close to zero, they agree on every sign, and their range is a median 13% of the largest size.", "series_in_HSE06": {"hydrostatic_pressure": {"volume_change_%": [-1.5, 0.0, 1.5], "pressure_GPa": [2.66, 0.0, -2.47], "band_gap_eV": [2.734, 2.637, 2.543], "charge_-2": {"change_in_formation_energy_meV": [12, 0, -40], "mean_distance_from_Si_to_its_4_nearest_O_Å": [1.661, 1.662, 1.664], "mean_distance_from_an_empty_site_of_In_to_its_neighbours_Å": [2.49, 2.523, 2.554]}}, "biaxial_strain_on_(0 0 1)_unless_another_is_named": {"strain_%": [-2.0, -1.0, 0.0, 1.0, 2.0], "stress_GPa": [-5.54, -2.7, 0.0, 2.56, 4.99], "volume_change_per_unit_strain": 1.02, "band_gap_eV": [2.72, 2.685, 2.637, 2.558, 2.467], "rise_of_the_valence_top_beyond_its_mean_slope_meV": [38, 15, 0, 13, 33], "charge_-2": {"plane": ["(0 0 1)", "(0 0 1)", null, "(1 0 0)", "(1 0 0)"], "change_in_formation_energy_meV": [-254, -96, 0, -155, -355], "mean_distance_from_Si_to_its_4_nearest_O_Å": [1.658, 1.66, 1.662, 1.662, 1.662], "mean_distance_from_an_empty_site_of_In_to_its_neighbours_Å": [2.482, 2.501, 2.523, 2.552, 2.58]}}, "uniaxial_stress_along_[1 1 0]_unless_another_is_named": {"strain_%": [-1.0, 0.0, 1.0], "stress_GPa": [-1.81, 0.0, 1.74], "volume_change_per_unit_strain": 0.35, "band_gap_eV": [2.654, 2.637, 2.612], "rise_of_the_valence_top_beyond_its_mean_slope_meV": [5, 0, 3], "charge_-2": {"direction": ["[1 0 1]", null, "[0 1 -1]"], "change_in_formation_energy_meV": [-108, 0, -149], "mean_distance_from_Si_to_its_4_nearest_O_Å": [1.661, 1.662, 1.661], "mean_distance_from_an_empty_site_of_In_to_its_neighbours_Å": [2.518, 2.523, 2.531]}}}, "run_times": ["HSE06 relaxation and search for lower states of the perfect supercell, in the DFT code (160 atoms): 33 s on one H200.", "HSE06 relaxation and search for lower states, in the DFT code (159 atoms): 31 s on one H200.", "HSE06 relaxations and searches for lower states under strain of the perfect supercell, in the DFT code (160 atoms): 53 s on one H100.", "HSE06 relaxations and searches for lower states under strain of the perfect supercell, in the DFT code, 4 runs (160 atoms): 51 to 116 s each on one H200.", "HSE06 relaxations and searches for lower states under strain, in the DFT code (159 atoms): 193 s on one H200.", "DD-r²SCAN relaxation and search for lower states of the perfect supercell, in the DFT code (160 atoms): 50 s on one H100.", "DD-r²SCAN relaxation and search for lower states, in the DFT code (159 atoms): 41 s on one H200.", "r²SCAN relaxation and search for lower states of the perfect supercell, in the DFT code (160 atoms): 91 s on 16 vCPUs (AMD EPYC).", "r²SCAN relaxation and search for lower states, in the DFT code (159 atoms): 214 s on 16 vCPUs (Intel Xeon)."]}